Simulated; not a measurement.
{"formula": "Mn6AlSi", "space_group": "P4/mmm", "property": "Bader charges", "method": {"name": "r²SCAN, with Bader's analysis of the density", "program": "our DFT code", "known_error": "In our tests on over 100 crystals, our DFT code's and VASP's mean charges of an element differed by 0.01 e in the median, and by about 0.3 e at most, in perchlorates, where our DFT code's match a calculation with all the electrons."}, "notes": ["Sites are numbered by element in the order of the structure's list, and are given only where an element's atoms differ by 0.05 e or more.", "A Bader charge is not an oxidation state: in a salt it's usually smaller, and in an alloy it also counts how the atoms share the space.", "Our own script averages the atoms' charges, and gives any maximum of the density on a bond between two like atoms of a non-metal or metalloid to those atoms.", "Electrons between the atoms, as in an electride, count as an atom's unless the density has a maximum there.", "The remaining notes are on the crystal's structure and ground state.", "r²SCAN can give a metal moments that are too large, or that the real one lacks, and can choose the wrong order.", "r²SCAN's large moments on Mn made several metals' volumes over 5% too large in our tests."], "caution": "The crystal's structure or ground state is in some doubt; see the notes after the results.", "values": {"mean_charges_e": {"Mn": -0.01, "Al": 0.8, "Si": -0.75}, "charges_of_unlike_sites_e": {"Mn1": -0.41, "Mn2": 0.13, "Mn3": 0.06}, "mean_basin_volumes_Å3": {"Mn": 13.0, "Al": 10.4, "Si": 15.9}}, "structure": {"cell": {"a": 3.698, "c": 7.65}, "sites": [["Mn", "1a", 0, 0, 0], ["Mn", "1b", 0, 0, 0.5], ["Mn", "4i", 0, 0.5, 0.2557], ["Al", "1c", 0.5, 0.5, 0], ["Si", "1d", 0.5, 0.5, 0.5]], "relaxed_in": "r²SCAN", "starting_structure": "a guess, made by putting other elements into another crystal's structure, and relaxing or resizing it with learned potentials"}, "ground_state": {"method": "r²SCAN", "program": "our DFT code", "energy_above_hull_meV_per_atom": 48, "magnetic_order": "ferrimagnetic", "kind_of_order_is_decided_in_this_method": false}, "notes_on_the_results": {"notes": ["The remaining notes are on the crystal's structure and ground state.", "The magnetic order is undecided, since the lowest states are too close to rank with confidence.", "In its magnetic order, a distortion shifts atoms by up to 0.02 Å, which is averaged out in the structure that is given."]}, "run_times": {"this_property": ["Our DFT code, r²SCAN single point with Bader charges (8 atoms, 784 k-points, spin-polarised): 31 s on 16 vCPUs (AMD EPYC)."]}}